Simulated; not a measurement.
{"material": "Pm-3m KMgH₃(110) on R-3m CuInO₂(11-20)", "family": "junctions of semiconductors and insulators", "design": {"substrate": "CuInO2", "film": "KMgH3", "fit": 1}, "method": "One abrupt interface between two stoichiometric slabs in vacuum, at 0 K, with the film strained to the substrate. Indices are on the axes of each space group's standard setting. Each crystal was relaxed beforehand in r²SCAN+rVV10 in VASP. The learned potential PET-MAD ranked its faces and endings, and with D3 chose the arrangement, and but for magnetic metals and some other magnets set the film's thinning and inner displacements and each slab's far face, which DFT holds as they are. r²SCAN+rVV10 in our DFT code (PAW, 480 eV, dipole correction) relaxed up to 6 Å on each side of the interface, and the same atoms of each slab alone, for up to three pairs of endings. The values are those of the pair with the highest work of separation less the cost of its two cuts, which is the potential's less what the bare slabs gain in DFT. Band edges are those of the unstrained bulk crystals in HSE06, plus any spin–orbit shift from r²SCAN in VASP, lined up by the atoms' potentials in each slab's middle, and followed to the interface along any field there.", "check_against_measurements": {"summary": "The valence offsets were compared with published measurements on 103 pairs, whatever face was measured, and the conduction offsets on 40, many of them derived from measured gaps. They were 0.91 and 0.93 eV off (root mean square). Half of the valence offsets were within 0.38 eV, but 19 missed by over 1 eV, and the worst by 3.9 eV. Sorted afterwards, those with a face that is said to be made neutral by a partly filled plane, or with a warning of a field, did no better than predicting no change, and those with a gap of over 6 eV were about 1.2 eV off. The work and the dipole are unchecked. About a fifth of the library was added after this comparison: most of its magnets, ordered alloys and semimetals, every crystal of over 24 atoms, and those with Pr, Nd or a noble gas.", "properties": {"valence offset": {"bar": "missed, with a mean error in a change of 0.92 eV, against a bar of 0.35 and 1.76 for predicting no change", "least_change_taken_as_resolved": "0.95 eV"}, "conduction offset": {"bar": "missed, with a mean error in a change of 0.70 eV, against a bar of 0.35 and 1.42 for predicting no change", "least_change_taken_as_resolved": "0.95 eV"}}}, "known_limit": "Our DFT code often warns that a k-mesh, which is shifted off Γ, lacks the crystal's symmetry. For 107 bulk crystals with that warning, the HSE06 gaps were within 0.1 eV of VASP's. Its effect on the slabs is untested.", "warnings": ["Nothing tests how far the two crystals would react in time, or whether this interface could be grown. Other faces, endings or oxygen contents can give very different values."], "caution": "Some of these results are doubtful; see the notes after them.", "substrate": {"formula": "CuInO2", "space_group": "R-3m", "lattice_lengths_A": [3.299, 3.299, 17.358], "face": "(11-20)", "cells_in_the_ending": 1, "outer_planes_before_relaxing": "CuInO₂, CuInO₂ at 1.6 Å", "on_the_relaxed_bare_face": "each element's outermost atom lies at a depth of 0.0 Å for O, 0.1 Å for In and 0.1 Å for Cu", "hse06_gap_eV": 1.69, "r2scan_rvv10_gap_without_spin_orbit_coupling_eV": 0.66, "spin_orbit_coupling_included": true, "bare_ionisation_energy_eV": 5.28, "bare_electron_affinity_eV": 3.59}, "film": {"formula": "KMgH3", "space_group": "Pm-3m", "lattice_lengths_A": [3.974, 3.974, 3.974], "face": "(110)", "cells_in_the_ending": 1, "outer_planes_before_relaxing": "H, KMgH at 1.4 Å, H₂ at 2.8 Å (the cut goes through a plane of H₂, and leaves it partly filled, with H)", "on_the_relaxed_bare_face": "each element's outermost atom lies at a depth of 0.0 Å for H, 1.0 Å for K and 1.3 Å for Mg", "note": "The lattice lengths are the unstrained crystal's, and the bare levels the strained film's.", "hse06_gap_eV": 3.62, "r2scan_rvv10_gap_without_spin_orbit_coupling_eV": 3.22, "spin_orbit_coupling_included": false, "bare_ionisation_energy_eV": 6.03, "bare_electron_affinity_eV": 2.41}, "fit": "3 cells of KMgH₃(110) on 2 of CuInO₂(11-20), with [1-11] along [2-201], in 66.1 Å² and 217 atoms; the film is strained by +3.0% and −4.1% in the plane and +0.9% along its normal", "values": {"valence_offset_eV": -0.34, "conduction_offset_eV": 1.59, "work_of_separation_J_per_m2": 1.55, "shortest_distance_across_A": 1.87, "interface_dipole_eV": 0.41, "alignment": "straddling (type I), with the lower conduction edge in CuInO₂ and the higher valence edge in CuInO₂"}, "standard_errors": {}, "definitions": {"valence_offset_eV": "The film's valence edge less the substrate's.", "conduction_offset_eV": "The film's conduction edge less the substrate's.", "work_of_separation_J_per_m2": "The energy to part the interface into two relaxed slabs, with the film still strained.", "shortest_distance_across_A": "The shortest distance between an atom of the substrate and one of the film.", "interface_dipole_eV": "How far joining raises the film's levels against the substrate's, from where a common vacuum level puts them."}, "search": ["the learned potential PET-MAD, with D3's dispersion, relaxed 32 placings, and has a work of separation of 1.57 J/m² for this one", "CuInO₂ ends, before relaxing and in one cell of its face, in CuInO₂, CuInO₂ at 1.6 Å", "KMgH₃ ends, before relaxing and in one cell of its face, in H, KMgH at 1.4 Å, H₂ at 2.8 Å (the cut goes through a plane of H₂, and leaves it partly filled, with H)"], "other_endings": [], "bonding": "shortest distance across 1.87 Å (H–In, the film's atom first); contacts within 1.17 times their covalent radii and 0.7 Å of both atoms' shortest: H–In 6.0 per nm² at 1.87–1.92 Å, Mg–O 6.0 per nm² at 1.95–2.11 Å, K–Cu 4.5 per nm² at 3.13–3.54 Å", "structure": {"cell_A": [[-3.81, 5.786, 0.0], [-7.619, -5.786, 0.0], [0.0, 0.0, 56.0]], "symbols": "Cu In O O Cu In O O Cu In O O Cu In O O Cu In O O Cu In O O Cu In O O Cu In O O Cu In O O Cu In O O Cu In O O Cu In O O Cu In O O Cu In O O Cu In O O Cu In O O Cu In O O Cu In O O Cu In O O Cu In O O Cu In O O Cu In O O Cu In O O Cu In O O Cu In O O Cu In O O Cu In O O Cu In O O H K Mg H H H K Mg H H H K Mg H H H K Mg H H H K Mg H H H K Mg H H H K Mg H H H K Mg H H H K Mg H H H K Mg H H H K Mg H H H K Mg H H H K Mg H H H K Mg H H H K Mg H H H K Mg H H H K Mg H H H K Mg H H H K Mg H H H K Mg H H H K Mg H H", "substrate_atoms": 112, "positions_from_the_learned_potential_A": [[-2.86, -0.01, 7.0], [-6.67, -2.91, 6.97], [-8.39, -1.83, 6.87], [-3.03, 1.81, 6.88], [-3.81, 5.78, 8.62], [-1.9, 2.89, 8.4], [-3.77, 3.97, 8.54], [-7.66, -3.98, 8.54], [-2.85, -0.0, 10.11], [-6.67, -2.89, 10.15], [-8.57, -1.83, 10.12], [-2.85, 1.83, 10.12], [-0.0, 0.0, 11.77], [-1.9, 2.89, 11.77], [-3.81, 3.95, 11.77], [-7.62, -3.95, 11.77], [-2.86, 0.0, 13.42], [-6.67, -2.89, 13.42], [-8.57, -1.83, 13.42], [-2.86, 1.83, 13.42], [-0.0, 0.0, 15.07], [-1.9, 2.89, 15.07], [-3.81, 3.95, 15.07], [-7.62, -3.95, 15.07], [-2.86, 0.0, 16.72], [-6.67, -2.89, 16.72], [-8.57, -1.83, 16.72], [-2.86, 1.83, 16.72], [-0.0, 0.0, 18.37], [-1.9, 2.89, 18.37], [-3.81, 3.95, 18.37], [-7.62, -3.95, 18.37], [-2.86, 0.0, 20.02], [-6.67, -2.89, 20.02], [-8.57, -1.83, 20.02], [-2.86, 1.83, 20.02], [-0.0, 0.0, 21.66], [-1.9, 2.89, 21.66], [-3.81, 3.95, 21.66], [-7.62, -3.95, 21.66], [-2.86, 0.0, 23.31], [-6.67, -2.89, 23.31], [-8.57, -1.83, 23.31], [-2.86, 1.83, 23.31], [-7.61, -5.78, 24.97], [-9.52, -2.89, 24.96], [-3.81, 3.97, 24.95], [-7.61, -3.96, 24.96], [-2.86, 0.02, 26.51], [-6.68, -2.91, 26.63], [-8.58, -1.83, 26.6], [-2.84, 1.85, 26.61], [-5.75, -0.04, 27.97], [-9.51, -2.87, 28.3], [-3.83, 3.99, 28.26], [-7.6, -3.98, 28.3], [-8.57, -0.01, 7.0], [-4.76, 2.88, 6.97], [-2.68, -1.83, 6.87], [-8.75, 1.81, 6.88], [-5.72, -0.01, 8.62], [-7.62, 2.89, 8.4], [-5.68, -1.82, 8.54], [-5.75, 1.8, 8.54], [-8.57, -0.0, 10.11], [-4.76, 2.89, 10.15], [-2.86, -1.83, 10.12], [-8.57, 1.83, 10.12], [-5.71, 0.0, 11.77], [-3.81, -2.89, 11.77], [-5.71, -1.83, 11.77], [-5.71, 1.83, 11.77], [-8.57, 0.0, 13.42], [-4.76, 2.89, 13.42], [-2.86, -1.83, 13.42], [-8.57, 1.83, 13.42], [-5.71, 0.0, 15.07], [-3.81, -2.89, 15.07], [-5.71, -1.83, 15.07], [-5.71, 1.83, 15.07], [-8.57, 0.0, 16.72], [-4.76, 2.89, 16.72], [-2.86, -1.83, 16.72], [-8.57, 1.83, 16.72], [-5.71, 0.0, 18.37], [-3.81, -2.89, 18.37], [-5.71, -1.83, 18.37], [-5.71, 1.83, 18.37], [-8.57, 0.0, 20.02], [-4.76, 2.89, 20.02], [-2.86, -1.83, 20.02], [-8.57, 1.83, 20.02], [-5.71, 0.0, 21.66], [-3.81, -2.89, 21.66], [-5.71, -1.83, 21.66], [-5.71, 1.83, 21.66], [-8.57, 0.0, 23.31], [-4.76, 2.89, 23.31], [-2.86, -1.83, 23.31], [-8.57, 1.83, 23.31], [-5.72, -0.01, 25.0], [-3.82, -2.89, 24.95], [-5.73, -1.83, 24.97], [-5.72, 1.82, 24.94], [-8.54, -0.0, 26.53], [-4.76, 2.9, 26.57], [-2.86, -1.82, 26.57], [-8.56, 1.83, 26.59], [-7.62, -5.78, 28.08], [-3.83, -2.87, 28.24], [-5.8, -1.86, 28.3], [-5.67, 1.8, 28.18], [-3.64, -1.39, 49.13], [-5.55, 0.08, 48.11], [-3.64, -2.62, 47.8], [-5.55, 2.79, 47.82], [-7.46, 1.51, 46.56], [-3.65, -1.36, 46.38], [-5.55, 2.97, 45.04], [-7.45, 0.11, 45.08], [-5.55, 0.13, 45.05], [-3.64, -1.34, 43.65], [-7.45, 1.56, 43.65], [-5.55, 0.11, 42.23], [-7.45, 3.0, 42.23], [-5.55, 3.0, 42.23], [-7.45, 1.56, 40.81], [-3.64, -1.34, 40.81], [-5.55, 3.0, 39.39], [-7.45, 0.11, 39.39], [-5.55, 0.11, 39.39], [-3.64, -1.34, 37.98], [-7.45, 1.56, 37.98], [-5.55, 0.11, 36.56], [-7.45, 3.0, 36.56], [-5.55, 3.0, 36.56], [-7.46, 1.57, 35.17], [-3.63, -1.34, 35.16], [-5.44, 2.96, 33.7], [-7.49, 0.14, 33.79], [-5.55, 0.1, 33.8], [-3.52, -1.36, 32.39], [-7.52, 1.59, 32.37], [-5.57, 0.08, 31.1], [-3.67, -2.78, 31.12], [-5.57, 2.76, 31.04], [-8.02, 1.72, 29.65], [-7.45, -1.39, 49.13], [-9.36, 0.08, 48.11], [-7.45, -2.62, 47.8], [-5.55, -3.0, 47.82], [-7.46, -4.27, 46.56], [-7.45, -1.36, 46.38], [-5.55, -2.81, 45.04], [-11.26, 0.11, 45.08], [-9.36, 0.13, 45.05], [-7.45, -1.34, 43.65], [-7.45, -4.23, 43.65], [-9.36, 0.11, 42.23], [-7.45, -2.78, 42.23], [-5.55, -2.78, 42.23], [-7.45, -4.23, 40.81], [-7.45, -1.34, 40.81], [-5.55, -2.78, 39.39], [-11.26, 0.11, 39.39], [-9.36, 0.11, 39.39], [-7.45, -1.34, 37.98], [-7.45, -4.23, 37.98], [-9.36, 0.11, 36.56], [-7.45, -2.78, 36.56], [-5.55, -2.78, 36.56], [-7.47, -4.21, 35.1], [-7.5, -1.32, 35.17], [-5.67, -2.72, 33.66], [-11.26, -0.0, 33.84], [-9.41, 0.28, 33.77], [-7.53, -1.12, 32.38], [-7.49, -3.96, 31.33], [-9.39, 0.01, 30.97], [-6.87, -2.85, 29.86], [-5.47, -2.4, 31.02], [-8.55, -1.85, 29.56], [-3.64, 4.4, 49.13], [-1.74, 0.08, 48.11], [-3.64, 3.16, 47.8], [-9.36, -3.0, 47.82], [-3.65, 1.51, 46.56], [-3.65, 4.42, 46.38], [-9.36, -2.81, 45.04], [-3.64, 0.11, 45.08], [-1.74, 0.13, 45.05], [-3.64, 4.45, 43.65], [-3.64, 1.56, 43.65], [-1.74, 0.11, 42.23], [-3.64, 3.0, 42.23], [-9.36, -2.78, 42.23], [-3.64, 1.56, 40.81], [-3.64, 4.45, 40.81], [-9.36, -2.78, 39.39], [-3.64, 0.11, 39.39], [-1.74, 0.11, 39.39], [-3.64, 4.45, 37.98], [-3.64, 1.56, 37.98], [-1.74, 0.11, 36.56], [-3.64, 3.0, 36.56], [-9.36, -2.78, 36.56], [-3.62, 1.56, 35.18], [-3.62, 4.43, 35.19], [-9.34, -2.81, 33.47], [-3.61, 0.1, 33.79], [-1.69, 0.15, 33.79], [-3.62, 4.65, 32.34], [-3.6, 1.34, 32.37], [-1.75, 0.1, 30.94], [-4.61, 2.74, 29.55], [-2.92, 1.87, 29.56], [-3.16, -1.64, 29.55]], "relaxed_positions_A": [[-2.86, -0.01, 7.0], [-6.67, -2.91, 6.97], [-8.39, -1.83, 6.87], [-3.03, 1.81, 6.88], [-3.81, 5.78, 8.62], [-1.9, 2.89, 8.4], [-3.77, 3.97, 8.54], [-7.66, -3.98, 8.54], [-2.85, -0.0, 10.11], [-6.67, -2.89, 10.15], [-8.57, -1.83, 10.12], [-2.85, 1.83, 10.12], [0.0, 0.0, 11.77], [-1.9, 2.89, 11.77], [-3.81, 3.95, 11.77], [-7.62, -3.95, 11.77], [-2.86, 0.0, 13.42], [-6.67, -2.89, 13.42], [-8.57, -1.83, 13.42], [-2.86, 1.83, 13.42], [0.0, 0.0, 15.07], [-1.9, 2.89, 15.07], [-3.81, 3.95, 15.07], [-7.62, -3.95, 15.07], [-2.86, 0.0, 16.72], [-6.67, -2.89, 16.72], [-8.57, -1.83, 16.72], [-2.86, 1.83, 16.72], [0.0, 0.0, 18.37], [-1.9, 2.89, 18.37], [-3.81, 3.95, 18.37], [-7.62, -3.95, 18.37], [-2.86, 0.0, 20.02], [-6.67, -2.89, 20.02], [-8.57, -1.83, 20.02], [-2.86, 1.83, 20.02], [0.0, 0.0, 21.66], [-1.9, 2.89, 21.66], [-3.81, 3.95, 21.66], [-7.62, -3.95, 21.66], [-2.86, 0.0, 23.31], [-6.67, -2.89, 23.31], [-8.57, -1.83, 23.31], [-2.86, 1.83, 23.31], [-7.62, -5.78, 24.95], [-9.52, -2.89, 24.96], [-3.8, 3.96, 24.94], [-7.61, -3.96, 24.96], [-2.86, 0.02, 26.53], [-6.67, -2.9, 26.62], [-8.58, -1.83, 26.59], [-2.84, 1.85, 26.6], [-5.75, -0.04, 27.98], [-9.5, -2.87, 28.29], [-3.84, 3.99, 28.26], [-7.6, -3.98, 28.27], [-8.57, -0.01, 7.0], [-4.76, 2.88, 6.97], [-2.68, -1.83, 6.87], [-8.75, 1.81, 6.88], [-5.72, -0.01, 8.62], [-7.62, 2.89, 8.4], [-5.68, -1.82, 8.54], [-5.75, 1.8, 8.54], [-8.57, -0.0, 10.11], [-4.76, 2.89, 10.15], [-2.86, -1.83, 10.12], [-8.57, 1.83, 10.12], [-5.71, 0.0, 11.77], [-3.81, -2.89, 11.77], [-5.71, -1.83, 11.77], [-5.71, 1.83, 11.77], [-8.57, 0.0, 13.42], [-4.76, 2.89, 13.42], [-2.86, -1.83, 13.42], [-8.57, 1.83, 13.42], [-5.71, 0.0, 15.07], [-3.81, -2.89, 15.07], [-5.71, -1.83, 15.07], [-5.71, 1.83, 15.07], [-8.57, 0.0, 16.72], [-4.76, 2.89, 16.72], [-2.86, -1.83, 16.72], [-8.57, 1.83, 16.72], [-5.71, 0.0, 18.37], [-3.81, -2.89, 18.37], [-5.71, -1.83, 18.37], [-5.71, 1.83, 18.37], [-8.57, 0.0, 20.02], [-4.76, 2.89, 20.02], [-2.86, -1.83, 20.02], [-8.57, 1.83, 20.02], [-5.71, 0.0, 21.66], [-3.81, -2.89, 21.66], [-5.71, -1.83, 21.66], [-5.71, 1.83, 21.66], [-8.57, 0.0, 23.31], [-4.76, 2.89, 23.31], [-2.86, -1.83, 23.31], [-8.57, 1.83, 23.31], [-5.72, -0.0, 24.98], [-3.82, -2.89, 24.95], [-5.72, -1.83, 24.96], [-5.72, 1.83, 24.94], [-8.55, 0.0, 26.54], [-4.76, 2.91, 26.57], [-2.86, -1.82, 26.58], [-8.56, 1.83, 26.59], [-7.62, -5.78, 28.09], [-3.82, -2.87, 28.25], [-5.81, -1.86, 28.28], [-5.66, 1.8, 28.18], [-3.65, -1.39, 49.18], [-5.55, 0.08, 48.15], [-3.65, -2.63, 47.85], [-5.55, 2.79, 47.87], [-7.46, 1.51, 46.6], [-3.65, -1.36, 46.42], [-5.55, 2.97, 45.09], [-7.45, 0.11, 45.13], [-5.55, 0.13, 45.1], [-3.64, -1.34, 43.7], [-7.45, 1.56, 43.7], [-5.55, 0.11, 42.28], [-7.45, 3.0, 42.28], [-5.55, 3.0, 42.28], [-7.45, 1.56, 40.86], [-3.64, -1.34, 40.86], [-5.55, 3.0, 39.44], [-7.45, 0.11, 39.44], [-5.55, 0.11, 39.44], [-3.64, -1.34, 38.03], [-7.45, 1.56, 38.03], [-5.55, 0.11, 36.61], [-7.45, 3.0, 36.61], [-5.55, 3.0, 36.61], [-7.46, 1.57, 35.19], [-3.62, -1.34, 35.19], [-5.43, 2.95, 33.72], [-7.49, 0.14, 33.82], [-5.55, 0.1, 33.82], [-3.52, -1.36, 32.4], [-7.52, 1.59, 32.39], [-5.57, 0.08, 31.11], [-3.67, -2.78, 31.16], [-5.58, 2.79, 31.04], [-8.02, 1.71, 29.63], [-7.46, -1.39, 49.18], [-9.36, 0.08, 48.15], [-7.45, -2.63, 47.85], [-5.55, -3.0, 47.87], [-7.46, -4.28, 46.6], [-7.46, -1.36, 46.42], [-5.55, -2.82, 45.09], [-11.26, 0.11, 45.13], [-9.36, 0.13, 45.1], [-7.45, -1.34, 43.7], [-7.45, -4.23, 43.7], [-9.36, 0.11, 42.28], [-7.45, -2.78, 42.28], [-5.55, -2.78, 42.28], [-7.45, -4.23, 40.86], [-7.45, -1.34, 40.86], [-5.55, -2.78, 39.44], [-11.26, 0.11, 39.44], [-9.36, 0.11, 39.44], [-7.45, -1.34, 38.03], [-7.45, -4.23, 38.03], [-9.36, 0.11, 36.61], [-7.45, -2.78, 36.61], [-5.55, -2.78, 36.61], [-7.47, -4.21, 35.12], [-7.5, -1.33, 35.2], [-5.67, -2.72, 33.7], [-11.26, -0.02, 33.89], [-9.41, 0.28, 33.77], [-7.53, -1.12, 32.4], [-7.49, -3.96, 31.3], [-9.39, 0.0, 30.98], [-6.85, -2.87, 29.82], [-5.48, -2.42, 31.01], [-8.55, -1.84, 29.54], [-3.65, 4.4, 49.18], [-1.74, 0.08, 48.15], [-3.65, 3.16, 47.85], [-9.36, -3.0, 47.87], [-3.65, 1.51, 46.6], [-3.65, 4.42, 46.42], [-9.36, -2.82, 45.09], [-3.64, 0.11, 45.13], [-1.74, 0.13, 45.1], [-3.64, 4.45, 43.7], [-3.64, 1.56, 43.7], [-1.74, 0.11, 42.28], [-3.64, 3.0, 42.28], [-9.36, -2.78, 42.28], [-3.64, 1.56, 40.86], [-3.64, 4.45, 40.86], [-9.36, -2.78, 39.44], [-3.64, 0.11, 39.44], [-1.74, 0.11, 39.44], [-3.64, 4.45, 38.03], [-3.64, 1.56, 38.03], [-1.74, 0.11, 36.61], [-3.64, 3.0, 36.61], [-9.36, -2.78, 36.61], [-3.62, 1.56, 35.21], [-3.62, 4.42, 35.22], [-9.34, -2.81, 33.51], [-3.61, 0.1, 33.81], [-1.69, 0.15, 33.79], [-3.62, 4.64, 32.36], [-3.6, 1.34, 32.37], [-1.74, 0.09, 30.95], [-4.6, 2.73, 29.54], [-2.9, 1.87, 29.55], [-3.2, -1.62, 29.53]], "largest_force_eV_per_A": 0.065}, "notes_on_the_results": {"warnings": ["KMgH₃'s bare levels, and so the dipole, are those of its partly filled plane, and may be far from a real surface's. So may the line-up, where the crystals hardly bond.", "The joined cell has rearranged, moving an atom of H in KMgH₃ by 3.4 Å, and another search could end elsewhere.", "The crystals have begun to react or mix, and the values include that. These atoms have lost at least half of their shortest bonds to their own crystal, and are bonded to the other: 1 Mg of KMgH₃ (from H to O) and 1 H of KMgH₃ (from Mg to In)."]}, "run_times": ["structure search with the learned potential PET-MAD and D3 (217 atoms): 811 s on 16 vCPUs (AMD EPYC).", "r²SCAN+rVV10 potentials and edges of a bulk crystal in our DFT code, 2 runs (4 to 5 atoms): 5 to 7 s each on 16 vCPUs (AMD EPYC).", "HSE06 band edges of a bulk crystal in our DFT code, 2 runs (4 to 5 atoms): 4 to 9 s each on 16 vCPUs (AMD EPYC, Intel Xeon).", "r²SCAN+rVV10 relaxation of a slab in our DFT code, 3 runs (105 to 217 atoms): 33 to 222 s each on 16 vCPUs (AMD EPYC).", "r²SCAN+rVV10 single point of a slab in our DFT code, 3 runs (105 to 217 atoms): 20 to 249 s each on 16 vCPUs (AMD EPYC)."]}